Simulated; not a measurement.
{"series": "Adsorption of the compounds MF3 on bare β-Si₃N₄(0001)", "what_changes": "the central atom M", "about": "These values are gathered from the members' own records, and the series may have further members that aren't given here. A pair of members is compared in the methods that have both. The methods disagree on it if two put it in opposite orders, each by more than any stated margin, and it's otherwise too close to tell if one is within that margin. Signs are counted likewise. A percentage is null where the mean size is within the margin. Agreement between methods doesn't show that they're right.", "quantities": [{"quantity": "adsorption energy, in eV", "methods_and_checks": ["Plane-wave PAW DFT, with one adsorbate in a periodic slab's cell. A learned potential proposed the poses, r²SCAN+rVV10 relaxed the best, and the other functionals took its lowest structure, which they relaxed again on metals and left as it was elsewhere, so another form may be lower in them. Each value is for the lowest structure found in which the adsorbate stays whole, counted from the clean slab and the free adsorbate, and is negative for binding. A member that reacted in every start, or in effect in its lowest structure, is missing. Reactions weren't searched for and no barrier was calculated, so a member with no remark on a lower product may be only metastable too. Members can also differ in their cell, as each one's coverage shows, and unlike surfaces in their slab's thickness and in how fully they're ended."], "members": [{"member": "BF3", "note": "0.7 per nm²; no bond to the surface; counted from a metastable form of the clean slab; the search also met a lower product of a reaction, at -4.35 eV in r²SCAN+rVV10; its class is unchecked against measurements", "r²SCAN+rVV10": -0.42, "rev-vdW-DF2": -0.33, "RPBE-D3": -0.3, "HSE06-D3": -0.38, "ωB97M-V": -0.43}, {"member": "NF3", "note": "0.7 per nm²; N bonded to the surface's Si at 2.16 Å; counted from a metastable form of the clean slab; the search also met a lower product of a reaction, at -13.16 eV in r²SCAN+rVV10; its class is unchecked against measurements", "r²SCAN+rVV10": -0.66, "rev-vdW-DF2": -0.46, "RPBE-D3": -0.27, "HSE06-D3": -0.58, "ωB97M-V": -0.66}], "agreement": {"margin": 0.05, "all methods": {"on_each_member's_sign": {"agree": 2, "disagree": 0}, "on_each_pair's_order": {"agree": 0, "disagree": 0, "too_close_to_tell": 1}}, "rev-vdW-DF2 against r²SCAN+rVV10": {"on_each_member's_sign": {"agree": 2, "disagree": 0}, "on_each_pair's_order": {"agree": 1, "disagree": 0}, "mean_difference": 0.145, "mean_absolute_difference_as_percent_of_the_mean_size": 26.9, "mean_absolute_difference_in_changes_between_members_as_percent_of_their_mean_size": 45.8}, "RPBE-D3 against r²SCAN+rVV10": {"on_each_member's_sign": {"agree": 2, "disagree": 0}, "on_each_pair's_order": {"agree": 0, "disagree": 0, "too_close_to_tell": 1}, "mean_difference": 0.255, "mean_absolute_difference_as_percent_of_the_mean_size": 47.2, "mean_absolute_difference_in_changes_between_members_as_percent_of_their_mean_size": 112.5}, "HSE06-D3 against r²SCAN+rVV10": {"on_each_member's_sign": {"agree": 2, "disagree": 0}, "on_each_pair's_order": {"agree": 1, "disagree": 0}, "mean_difference": 0.06, "mean_absolute_difference_as_percent_of_the_mean_size": 11.1, "mean_absolute_difference_in_changes_between_members_as_percent_of_their_mean_size": 16.7}, "ωB97M-V against r²SCAN+rVV10": {"on_each_member's_sign": {"agree": 2, "disagree": 0}, "on_each_pair's_order": {"agree": 1, "disagree": 0}, "mean_difference": -0.005, "mean_absolute_difference_as_percent_of_the_mean_size": 0.9, "mean_absolute_difference_in_changes_between_members_as_percent_of_their_mean_size": 4.2}}}]}